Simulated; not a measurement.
{"formula": "Cs2NbCl6", "space_group": "I4/mmm", "property": "effective masses", "method": {"name": "r²SCAN+rVV10 without spin–orbit coupling or phonons, as the bare bands' conductivity masses, averaged over each edge's carriers at 300 K", "program": "Our DFT code and BoltzTraP2 26.3.1"}, "notes": ["A carrier's mass is the harmonic mean over directions.", "The distance to the next band is the least at one k-point, among the states within 0.1 eV of the edge.", "The masses are averaged over magnetic domains.", "The moments are held in their order, which a real crystal may have lost at 300 K. Another order, even of nearly the same energy, can halve or double a heavy mass.", "Values are capped at 50 mₑ. A heavier mass is only rough, and the interpolation's noise can make it far too light.", "The remaining notes are on the crystal's structure and ground state.", "Without a U, the gap in r²SCAN+rVV10 of a compound with moments on an open d shell can be several times too narrow.", "r²SCAN+rVV10 can choose the wrong magnetic order, or give one to a crystal that really has none."], "caution": "Some of these results are doubtful; see the notes after them.", "structure": {"cell": {"a": 7.311, "c": 10.013}, "sites": [["Cs", "4d", 0, 0.5, 0.25], ["Nb", "2a", 0, 0, 0], ["Cl", "4e", 0, 0, 0.2401], ["Cl", "8h", 0.2357, 0.2357, 0]], "relaxed_in": "r²SCAN+rVV10", "starting_structure": "a guess, made by putting other elements into another crystal's structure, and relaxing or resizing it with learned potentials"}, "values": {"electron_mass_mₑ": 7.5, "electron_masses_by_direction_mₑ": {"in the ab plane": 9.1, "along c": 5.5}, "electron_density_of_states_mass_mₑ": 14, "effective_density_of_conduction_states_at_300_K_per_cm3": 1.3e+21, "distance_to_the_next_conduction_band_of_its_spin_eV": 0.0, "hole_mass_mₑ": 10, "hole_masses_by_direction_mₑ": {"in the ab plane": 6.9, "along c": "over 50"}, "hole_density_of_states_mass_mₑ": 10, "effective_density_of_valence_states_at_300_K_per_cm3": 8.2e+20, "distance_to_the_next_valence_band_of_its_spin_eV": 2.39}, "ground_state": {"method": "r²SCAN+rVV10", "program": "our DFT code", "energy_above_hull_meV_per_atom": 0, "magnetic_order": "antiferromagnetic"}, "notes_on_the_results": {"notes": ["Two bands of one spin meet at the conduction bottom, to within 5 meV.", "Holes: 6.94 mₑ in the ab plane and 80 along c, with a harmonic mean of 9.97. Their density-of-states mass, with all bands and valleys, is 10.3 mₑ. At the edge's own wavevector, the next band of its spin lies 2.64 eV lower. Among the states within 0.1 eV of the edge, that vertical distance falls to about 2.39 eV.", "The gap of these bands, 0.48 eV, is well under HSE06's, 1.63, so their edges may be other states than the real ones, or have other shapes.", "The magnetic cell is twice as large as the crystal's primitive cell. That folds the bands, so the next band can be the same one, brought from another wavevector.", "The remaining notes are on the crystal's structure and ground state.", "An estimate puts this formula's other structure higher. It rests on a stored DFT result in VASP's r²SCAN+D3, shifted by a fit to the scale of our DFT code's r²SCAN+rVV10. Only the shift depends on a structure that a learned potential relaxed.", "In its magnetic order, a distortion strains the crystal by up to 0.5% and shifts atoms by up to 0.02 Å, which is averaged out in the structure that is given."], "on_the_method": {"known_error": "We have no test on magnets or on bands as narrow as its electrons' and holes', whose masses depend strongly on the functional, and whose real carriers often hop as small polarons."}}, "run_times": {"this_property": ["Our DFT code, r²SCAN+rVV10 single point with band energies, 6 runs (18 atoms, 108 k-points, spin-polarised): from 35 s (bands at 2 k-points) to 2.1 min (bands at 320 k-points) on 16 vCPUs (Intel Xeon), summing to 6.7 min.", "BoltzTraP2, band interpolation and Boltzmann transport (18 atoms, 10 bands, 329 irreducible k-points): 4 s on 4 vCPUs (AMD EPYC).", "Together these used 1.8 vCPU-hours."]}}